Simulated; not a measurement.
{"formula": "KCdGeP2", "space_group": "P-1", "property": "effective masses", "method": {"name": "r²SCAN+rVV10 without spin–orbit coupling or phonons, as the bare bands' conductivity masses, averaged over each edge's carriers at 300 K", "program": "The DFT code and BoltzTraP2 26.3.1", "known_error": "In our tests against HSE06 with spin–orbit coupling, r²SCAN's mean masses were 8% off for the electrons of 12 semiconductors and 13% off for the holes of nine, which were mostly too light."}, "notes": ["A carrier's mass is the harmonic mean over directions.", "The distance to the next band is the least at one k-point, among the states within 0.1 eV of the edge.", "Coordinates of k are in the reciprocal axes of the conventional cell.", "The remaining notes are on the crystal's structure and ground state.", "The gap in r²SCAN+rVV10 is typically 20 to 30% too narrow, by our tests."], "values": {"electron_mass_mₑ": 0.67, "electron_masses_by_direction_mₑ": {"at 3° from [01−1]": 0.35, "at 8° from [1−1−1]": 1.1, "at 7° from a": 1.4}, "electron_density_of_states_mass_mₑ": 0.76, "effective_density_of_conduction_states_at_300_K_per_cm3": 1.7e+19, "conduction_bottom_at": "Γ", "distance_to_the_next_conduction_band_eV": 0.53, "hole_mass_mₑ": 1.0, "hole_masses_by_direction_mₑ": {"at 15° from the normal to the ab plane": 0.47, "at 11° from b": 1.3, "normal to the bc plane": 44}, "hole_density_of_states_mass_mₑ": 2.1, "effective_density_of_valence_states_at_300_K_per_cm3": 7.8e+19, "valence_top_at": "zone-boundary point k = (0, 0.5, 0)", "distance_to_the_next_valence_band_eV": 0.3}, "structure": {"cell": {"a": 7.841, "b": 8.247, "c": 8.462, "alpha": 70.23, "beta": 75.37, "gamma": 73.73}, "sites": [["K", "2i", 0.0426, 0.2372, 0.181], ["K", "2i", 0.0545, 0.196, 0.6963], ["Cd", "2i", 0.4678, 0.8215, 0.6665], ["Cd", "2i", 0.4924, 0.9006, 0.1896], ["Ge", "2i", 0.338, 0.55, 0.5272], ["Ge", "2i", 0.4542, 0.5878, 0.1005], ["P", "2i", 0.258, 0.4455, 0.3338], ["P", "2i", 0.258, 0.8607, 0.4642], ["P", "2i", 0.2789, 0.4041, 0.8183], ["P", "2i", 0.3008, 0.8696, 0.9633]], "relaxed_in": "r²SCAN+rVV10", "starting_structure": "a guess, made by putting other elements into another crystal's structure, and relaxing or resizing it with learned potentials"}, "ground_state": {"method": "r²SCAN+rVV10", "program": "dft", "energy_above_hull_meV_per_atom": 0, "magnetic_order": "none"}, "run_times": {"this_property": ["r²SCAN+rVV10 single point with band energies, 5 runs (20 atoms, 3×3×3 k-mesh): from 27 s to 62 s (both of those: bands at 320 k-points) on 16 vCPUs, summing to 3.6 min.", "BoltzTraP2, band interpolation and Boltzmann transport (20 atoms, 3 bands, 602 irreducible k-points): 7 s on 4 vCPUs (Intel Xeon).", "Together these used 59 vCPU-minutes."]}}